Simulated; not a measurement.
{"series": "Adsorption of Co(CO)3(NO) on bare oxides", "what_changes": "the oxide", "about": "These values are gathered from the members' own records, and the series may have further members that aren't given here. A pair of members is compared in the methods that have both. The methods disagree on it if two put it in opposite orders, each by more than any stated margin, and it's otherwise too close to tell if one is within that margin. Signs are counted likewise. A percentage is null where the mean size is within the margin. Agreement between methods doesn't show that they're right.", "quantities": [{"quantity": "adsorption energy, in eV", "methods_and_checks": ["Plane-wave PAW DFT, with one adsorbate in a periodic slab's cell. A learned potential proposed the poses, r²SCAN+rVV10 relaxed the best, and the other functionals took its lowest structure, which they relaxed again on metals and left as it was elsewhere, so another form may be lower in them. Each value is for the lowest structure found in which the adsorbate stays whole, counted from the clean slab and the free adsorbate, and is negative for binding. A member that reacted in every start, or in effect in its lowest structure, is missing. Reactions weren't searched for and no barrier was calculated, so a member with no remark on a lower product may be only metastable too. Members can also differ in their cell, as each one's coverage shows, and unlike surfaces in their slab's thickness and in how fully they're ended."], "members": [{"member": "bare α-Al₂O₃(0001)", "note": "0.7 per nm²; C bonded to the surface's O at 1.33 Å, with 1 Al–O bond of the slab opened; its class is unchecked against measurements", "r²SCAN+rVV10": -1.27, "rev-vdW-DF2": -0.99, "RPBE-D3": -0.7, "HSE06-D3": -1.23, "ωB97M-V": -1.08}, {"member": "bare anatase TiO₂(101)", "note": "0.9 per nm²; O bonded to the surface's Ti at 2.55 Å; its class is unchecked against measurements", "r²SCAN+rVV10": -0.76, "rev-vdW-DF2": -0.53, "RPBE-D3": -0.45, "HSE06-D3": -0.76, "ωB97M-V": -0.74}, {"member": "bare monoclinic ZrO₂(-111)", "note": "0.8 per nm²; O bonded to the surface's Zr at 2.18 Å; its class is unchecked against measurements", "r²SCAN+rVV10": -1.39, "rev-vdW-DF2": -0.99, "RPBE-D3": -0.57, "HSE06-D3": -1.56, "ωB97M-V": -1.43}, {"member": "bare monoclinic HfO₂(-111)", "note": "0.8 per nm²; O bonded to the surface's Hf at 2.16 Å; its class is unchecked against measurements", "r²SCAN+rVV10": -1.47, "rev-vdW-DF2": -1.01, "RPBE-D3": -0.58, "HSE06-D3": -1.58, "ωB97M-V": -1.5}], "agreement": {"margin": 0.05, "all methods": {"on_each_member's_sign": {"agree": 4, "disagree": 0}, "on_each_pair's_order": {"agree": 3, "disagree": 2, "too_close_to_tell": 1}}, "rev-vdW-DF2 against r²SCAN+rVV10": {"on_each_member's_sign": {"agree": 4, "disagree": 0}, "on_each_pair's_order": {"agree": 3, "disagree": 0, "too_close_to_tell": 3}, "mean_difference": 0.342, "mean_absolute_difference_as_percent_of_the_mean_size": 28.0, "mean_absolute_difference_in_changes_between_members_as_percent_of_their_mean_size": 36.0}, "RPBE-D3 against r²SCAN+rVV10": {"on_each_member's_sign": {"agree": 4, "disagree": 0}, "on_each_pair's_order": {"agree": 3, "disagree": 2, "too_close_to_tell": 1}, "mean_difference": 0.647, "mean_absolute_difference_as_percent_of_the_mean_size": 53.0, "mean_absolute_difference_in_changes_between_members_as_percent_of_their_mean_size": 88.4}, "HSE06-D3 against r²SCAN+rVV10": {"on_each_member's_sign": {"agree": 4, "disagree": 0}, "on_each_pair's_order": {"agree": 5, "disagree": 0, "too_close_to_tell": 1}, "mean_difference": -0.06, "mean_absolute_difference_as_percent_of_the_mean_size": 6.5, "mean_absolute_difference_in_changes_between_members_as_percent_of_their_mean_size": 32.9}, "ωB97M-V against r²SCAN+rVV10": {"on_each_member's_sign": {"agree": 4, "disagree": 0}, "on_each_pair's_order": {"agree": 6, "disagree": 0}, "mean_difference": 0.035, "mean_absolute_difference_as_percent_of_the_mean_size": 5.7, "mean_absolute_difference_in_changes_between_members_as_percent_of_their_mean_size": 32.9}}}]}